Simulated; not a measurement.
{"property": "local vibrational modes of a defect", "host": "silicon", "formula": "Si", "defect": "Au on a site of Si paired with an interstitial F", "symbol": "Au_Si–F_i", "charge": "0", "space_group_of_the_host": "Fd-3m", "series": ["Local modes of an interstitial F paired with another defect, in silicon", "Local modes of Au_Si–F_i in silicon, by charge", "Local modes of Au_Si–F_i(0) across hosts"], "method": "Every value is calculated by DFT, and not measured, in the plane-wave PAW program VASP 6.6.1, and is in the meta-GGA r²SCAN unless it's under another method's name. The cell has 216 sites, on the lattice of r²SCAN in our DFT code, with one mean-value k-point, a cutoff of 500 eV and the PAW files Au_sv_GW, F_GW_new and Si. Each run began with a rough one in PBEsol. The form and spin that it starts from were the lowest at this charge in HSE06, in a search of many sites, shapes and spins in our DFT code, on an earlier build, in which this charge is stable for some Fermi levels. That leaves out states whose carrier spreads into the host's bands. Such a search misses a lower form in about 4% of cases. r²SCAN relaxed that start, and moved the light atom (F#1) by ±0.02 Å along three axes. The other force constants began as the perfect supercell's in r²SCAN, with guessed springs for new bonds. Those that a local mode needs were then calculated, by further moves along it, until at least 95% of it lay along calculated moves. That analysis is by our own code. To compare methods, r²SCAN, the screened hybrid HSE06 and the GGAs PBEsol and RPBE were each set to relax the defect in a cell of 64 sites with one k-point, and to move it there along the highest of those modes, up to three (only the highest of a degenerate set), allowing for a small change in their shape. All keep that one lattice. Each method's own would change its values. There is no dispersion term, spin–orbit coupling, temperature or zero-point expansion of the lattice.", "lab_check": "For modes of heavier atoms, r²SCAN passed a check against 45 measured lines in semiconductors, with none in an oxide. It found no mode for one. Its harmonic values of the rest were 2.0% off on average and 9% at worst, and its changes between defects in one host were 8% off, with the right sign in 269 of the 270 that were over 3%. HSE06 was about 2% off, and PBEsol and RPBE 3 to 4% too low. Over both H and heavier atoms, 45 isotope shifts were 4.6% off. Most of the measured lines were read in abstracts, reviews and tables, and no mode in a gap of the host's bands was among them.", "known_error": "In four defects in silicon, a 2×2×2 k-mesh changed the local modes in this cell by at most 1.3%. But it changed the two of H beside Pt by 6% and 25%, and H beside Ag didn't converge on it, so a defect with a deep level and a soft bond can be much further off. Harder PAW files at 950 eV changed 115 defects' modes by 0.5% on average and 7% at most. Moving every atom changed three defects' by at most 0.2%. A mode near a band's edge can count as local in one cell and not in another, and one can be missed if it's weakly localised, above all in a gap, or if it lies mostly on a displaced neighbour. Under 1,000 cm⁻¹ HSE06's values, which come from its forces, are now and then rough. ", "definitions": "A local mode here lies outside the perfect crystal's phonon bands (over 1% above their top, or in a gap and 2.5% clear of them), and has at least 30% of its kinetic energy on the light atoms and their neighbours. The defect's other atoms may have modes of their own, which are given apart, and only where they were calculated and lie over 2% above the bands. The point group is that of the atoms within about 3 Å of the defect, to 0.05 Å. Modes that it makes degenerate are given as one, at their mean, since the cell's shape and its k-points can split them, and can lower the point group too. Wavenumbers are harmonic unless they're called anharmonic, and are for each element's commonest isotope. Whether a mode shows in infrared absorption or Raman scattering isn't calculated. A light atom's force constants and own wavenumbers are with every other atom held, along its three principal axes, and aren't lines of a spectrum. Its quartiles are those of the wavenumbers among which its kinetic energy along that axis is shared once all atoms move. Inside the host's bands these are rough, since they rest mostly on the perfect crystal's force constants, and are no sharp lines. A small v is a vacancy.", "notes": ["In the search another spin lay within about 0.1 eV, so its spin is undecided.", "The partly guessed force constants suggest a further mode above the host's bands, on the defect's other atoms. It wasn't calculated, and may be false."], "structure_in_r²SCAN": {"shape": "One Au lies between the sites, with 6 Si at 2.40 to 3.03 Å and 1 F at 2.48 Å. One F lies between the sites, with 1 Si at 1.62 Å. A 4-fold site of Si is empty, 1.28 Å from the Au and 1.21 Å from the F. Those two atoms are 2.48 Å apart.", "point_group": "C1", "atoms_Å": {"F#1": "0.000 0.000 0.000", "Si#2": "-1.079 -0.766 -0.927", "Au#3": "1.216 1.636 1.413"}, "largest_force_left_eV/Å": 0.008}, "electrons_in_r²SCAN": {"net_spin_μB": 2, "moments_in_the_atoms'_spheres_μB": {"Au#3": 0.16}, "least_gap_within_one_spin_at_the_k_point_eV": 0.71, "energies_of_other_net_spins_above_it_unrelaxed_with_64_sites_and_one_k_point_eV": {"0 μB, with every electron paired (opposed spins weren't tried, and may lie lower)": 0.03, "4 μB": 1.39}}, "top_of_the_host's_phonon_bands_in_r²SCAN": "519 cm⁻¹, from the force constants of a perfect cell of 216 sites.", "local_modes": [{"r²SCAN_wavenumber_cm⁻¹": 826, "degeneracy": 1, "lies": "59% above the host's phonon bands", "motion": "It mainly stretches Si#2–F#1.", "shares_of_its_kinetic_energy": {"F#1": 0.63, "Si#2": 0.37}, "moves_for_a_longest_of_1": {"F#1": "0.65 0.50 0.58", "Si#2": "-0.43 -0.30 -0.36"}, "changes_of_bonds_with_those_moves": {"F#1–Si#2": 1.63}, "direction_of_F#1's_move": "6° from a ⟨111⟩ direction", "isotopes_in_r²SCAN": [{"change": "³⁰Si in place of ²⁸Si at Si#2", "wavenumber_cm⁻¹": 816, "shift_cm⁻¹": -10.2}], "by_method_with_64_sites_and_one_k_point_cm⁻¹": {"r²SCAN": 813, "HSE06": 828, "PBEsol": 761, "RPBE": 764}, "methods'_range_as_%_of_their_mean": 8.5}], "light_atoms_in_r²SCAN": [{"atom": "F#1", "neighbours_Å": {"Si#2": 1.615}, "principal_axes": [{"axis": "-0.64 -0.51 -0.58", "force_constant_eV/Å²": 31.8, "own_wavenumber_cm⁻¹": 675, "quartiles_cm⁻¹": [250, 830, 830]}, {"axis": "-0.72 0.67 0.20", "force_constant_eV/Å²": 0.94, "own_wavenumber_cm⁻¹": 116, "quartiles_cm⁻¹": [30, 30, 130]}, {"axis": "-0.29 -0.54 0.79", "force_constant_eV/Å²": 0.68, "own_wavenumber_cm⁻¹": 99, "quartiles_cm⁻¹": [0, 10, 80]}]}], "bonds_by_method_with_64_sites_and_one_k_point_Å": {"F#1–Si#2": {"r²SCAN": 1.62, "HSE06": 1.614, "PBEsol": 1.64, "RPBE": 1.643}}, "host_crystal": {"primitive_cell_Å": ["0.0000 2.7221 -2.7221", "-2.7221 -2.7221 0.0000", "0.0000 2.7221 2.7221"], "supercell_matrices": {"216 sites": [[-3, -6, -3], [-3, 0, 3], [-3, 0, -3]], "64 sites": [[-2, -4, -2], [-2, 0, 2], [-2, 0, -2]]}}, "run_times": ["r²SCAN relaxation, force constants and local modes, in VASP, in the main cell (217 atoms): 11,186 s on 32 vCPUs (Intel Xeon).", "r²SCAN relaxation and displacements, in VASP, in the small cell (65 atoms): 1,833 s on 16 vCPUs (Intel Xeon).", "HSE06 relaxation and displacements, in VASP, in the small cell (65 atoms): 1,335 s on 32 vCPUs (AMD EPYC).", "PBEsol relaxation and displacements, in VASP, in the small cell (65 atoms): 504 s on 16 vCPUs (AMD EPYC).", "RPBE relaxation and displacements, in VASP, in the small cell (65 atoms): 374 s on 16 vCPUs (AMD EPYC).", "r²SCAN single point at another spin, in VASP, in the small cell, 2 runs (65 atoms): 53 to 117 s each on 16 vCPUs (AMD EPYC, Intel Xeon)."]}